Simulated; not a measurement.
{"formula": "AgNb3S6", "space_group": "P6_3/mcm", "property": "Bader charges", "method": {"name": "r²SCAN, with Bader's analysis of the density", "program": "our DFT code", "known_error": "In our tests on over 100 crystals, our DFT code's and VASP's mean charges of an element differed by 0.01 e in the median, and by about 0.3 e at most, in perchlorates, where our DFT code's match a calculation with all the electrons."}, "notes": ["A Bader charge is not an oxidation state: in a salt it's usually smaller, and in an alloy it also counts how the atoms share the space.", "Our own script averages the atoms' charges, and gives any maximum of the density on a bond between two like atoms of a non-metal or metalloid to those atoms.", "Electrons between the atoms, as in an electride, count as an atom's unless the density has a maximum there."], "structure": {"cell": {"a": 5.853, "c": 13.407}, "sites": [["Ag", "2b", 0, 0, 0], ["Nb", "2a", 0, 0, 0.25], ["Nb", "4c", "1/3", "2/3", 0.25], ["S", "12k", 0.3381, 0, 0.1351]], "relaxed_in": "r²SCAN", "starting_structure": "a guess, made by putting other elements into another crystal's structure, and relaxing or resizing it with learned potentials"}, "values": {"mean_charges_e": {"Ag": 0.58, "Nb": 1.68, "S": -0.94}, "mean_basin_volumes_Å3": {"Ag": 18.4, "Nb": 12.9, "S": 23.6}}, "ground_state": {"method": "r²SCAN", "program": "our DFT code", "energy_above_hull_meV_per_atom": 0, "magnetic_order": "none"}, "run_times": {"this_property": ["Our DFT code, r²SCAN single point with Bader charges (20 atoms, 324 k-points, spin-polarised): 56 s on 16 vCPUs (AMD EPYC)."]}}